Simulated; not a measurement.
{"series": "Competing phases: perovskite BaTiO₃ with n times 1 Nd for Ba and 1 Al for Ti, with its cations in a quasi-random order, stress-free", "what_changes": "the share", "about": "These values are gathered from the members' own records, and the series may have further members that aren't given here. A pair of members is compared in the methods that have both. The methods disagree on it if two put it in opposite orders, each by more than any stated margin, and it's otherwise too close to tell if one is within that margin. Signs are counted likewise. A percentage is null where the mean size is within the margin. Agreement between methods doesn't show that they're right.", "quantities": [{"quantity": "its energy over the compounds into which it could split, in meV per formula unit", "methods_and_checks": ["DFT in VASP at 0 K, in small ordered cells, from structures that the learned potential PET-MAD proposed. Each functional has its own relaxations, but for HSE06, which is on the r²SCAN+rVV10 structures. For such cells it has no check against measurements. A doped cell is one arrangement in one shape of cell, either of which can decide the sign of a change."], "members": [{"member": "n = 1 in 8 formula units, Ba₇NdTi₇AlO₂₄", "r²SCAN+rVV10": 120.1, "PBEsol": 104.8, "LDA": 100.1, "HSE06": 129.7}, {"member": "n = 2 in 8 formula units, Ba₆Nd₂Ti₆Al₂O₂₄", "note": "As the cell repeats, its added Nd and Al atoms form endless rows of sites under 4 Å apart. ", "r²SCAN+rVV10": 184.7, "PBEsol": 162.9, "LDA": 158.1, "HSE06": 195.4}, {"member": "n = 3 in 8 formula units, Ba₅Nd₃Ti₅Al₃O₂₄", "note": "As the cell repeats, its added Nd and Al atoms form endless sheets of sites under 4 Å apart. ", "r²SCAN+rVV10": 231.9, "PBEsol": 206.4, "LDA": 201.1, "HSE06": 246.0}, {"member": "n = 4 in 8 formula units, Ba₄Nd₄Ti₄Al₄O₂₄", "note": "As the cell repeats, its added Nd and Al atoms form an endless network of sites under 4 Å apart. ", "r²SCAN+rVV10": 257.5, "PBEsol": 226.1, "LDA": 221.2, "HSE06": 270.3}, {"member": "n = 6 in 8 formula units, Ba₂Nd₆Ti₂Al₆O₂₄", "note": "As the cell repeats, its remaining Ba and Ti atoms form endless rows of sites under 4 Å apart. ", "r²SCAN+rVV10": 173.1, "PBEsol": 149.3, "LDA": 146.2, "HSE06": 177.4}], "agreement": {"margin": 1.5, "all methods": {"on_each_member's_sign": {"agree": 5, "disagree": 0}, "on_each_pair's_order": {"agree": 10, "disagree": 0}}, "PBEsol against r²SCAN+rVV10": {"on_each_member's_sign": {"agree": 5, "disagree": 0}, "on_each_pair's_order": {"agree": 10, "disagree": 0}, "mean_difference": -23.6, "mean_absolute_difference_as_percent_of_the_mean_size": 12.2, "mean_absolute_difference_in_changes_between_members_as_percent_of_their_mean_size": 10.8}, "LDA against r²SCAN+rVV10": {"on_each_member's_sign": {"agree": 5, "disagree": 0}, "on_each_pair's_order": {"agree": 10, "disagree": 0}, "mean_difference": -28.1, "mean_absolute_difference_as_percent_of_the_mean_size": 14.5, "mean_absolute_difference_in_changes_between_members_as_percent_of_their_mean_size": 11.0}, "HSE06 against r²SCAN+rVV10": {"on_each_member's_sign": {"agree": 5, "disagree": 0}, "on_each_pair's_order": {"agree": 10, "disagree": 0}, "mean_difference": 10.3, "mean_absolute_difference_as_percent_of_the_mean_size": 5.3, "mean_absolute_difference_in_changes_between_members_as_percent_of_their_mean_size": 6.8}}}]}